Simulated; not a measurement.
{"material": "Pca2₁ HfO₂(110) on Pna2₁ LiB₃O₅(100)", "family": "junctions of semiconductors and insulators", "design": {"substrate": "LiB3O5", "film": "HfO2 Pca2_1", "fit": 1}, "method": "One abrupt interface between two stoichiometric slabs in vacuum, at 0 K, with the film strained to the substrate. Indices are on the axes of each space group's standard setting. Each crystal was relaxed beforehand in r²SCAN+rVV10 in VASP. The learned potential PET-MAD ranked its faces and endings, and with D3 chose the arrangement, and but for magnetic metals and some other magnets set the film's thinning and inner displacements and each slab's far face, which DFT holds as they are. r²SCAN+rVV10 in our DFT code (PAW, 480 eV, dipole correction) relaxed up to 6 Å on each side of the interface, and the same atoms of each slab alone, for up to three pairs of endings. The values are those of the pair with the highest work of separation less the cost of its two cuts, which is the potential's less what the bare slabs gain in DFT. Band edges are those of the unstrained bulk crystals in HSE06, plus any spin–orbit shift from r²SCAN in VASP, lined up by the atoms' potentials in each slab's middle, and followed to the interface along any field there.", "check_against_measurements": {"summary": "The valence offsets were compared with published measurements on 103 pairs, whatever face was measured, and the conduction offsets on 40, many of them derived from measured gaps. They were 0.91 and 0.93 eV off (root mean square). Half of the valence offsets were within 0.38 eV, but 19 missed by over 1 eV, and the worst by 3.9 eV. Sorted afterwards, those with a face that is said to be made neutral by a partly filled plane, or with a warning of a field, did no better than predicting no change, and those with a gap of over 6 eV were about 1.2 eV off. The work and the dipole are unchecked. About a fifth of the library was added after this comparison: most of its magnets, ordered alloys and semimetals, every crystal of over 24 atoms, and those with Pr, Nd or a noble gas.", "properties": {"valence offset": {"bar": "missed, with a mean error in a change of 0.92 eV, against a bar of 0.35 and 1.76 for predicting no change", "least_change_taken_as_resolved": "0.95 eV"}, "conduction offset": {"bar": "missed, with a mean error in a change of 0.70 eV, against a bar of 0.35 and 1.42 for predicting no change", "least_change_taken_as_resolved": "0.95 eV"}}}, "warnings": ["Only those faces of LiB₃O₅ that have small cells were tried, so it may have one of lower energy.", "Nothing tests how far the two crystals would react in time, or whether this interface could be grown. Other faces, endings or oxygen contents can give very different values."], "caution": "Some of these results are doubtful; see the notes after them.", "substrate": {"formula": "LiB3O5", "space_group": "Pna2_1", "lattice_lengths_A": [8.302, 7.328, 5.168], "face": "(100)", "cells_in_the_ending": 1, "outer_planes_before_relaxing": "O, B at 0.4 Å, BO at 0.7 Å, LiO₂ at 1.2 Å (the cut goes through a plane of O₂, and leaves it partly filled, with O)", "on_the_relaxed_bare_face": "each element's outermost atom lies at a depth of 0.0 Å for O, 0.5 Å for B and 1.2 Å for Li", "hse06_gap_eV": 8.42, "r2scan_rvv10_gap_without_spin_orbit_coupling_eV": 7.15, "spin_orbit_coupling_included": false, "bare_ionisation_energy_eV": 8.87, "bare_electron_affinity_eV": 0.45}, "film": {"formula": "HfO2", "space_group": "Pca2_1", "lattice_lengths_A": [5.223, 5.015, 5.037], "face": "(110)", "cells_in_the_ending": 1, "outer_planes_before_relaxing": "HfO₃, Hf at 0.4 Å, O at 0.9 Å, O at 1.3 Å", "on_the_relaxed_bare_face": "each element's outermost atom lies at a depth of 0.0 Å for O and 0.5 Å for Hf", "note": "The lattice lengths are the unstrained crystal's, and the bare levels the strained film's.", "hse06_gap_eV": 6.04, "r2scan_rvv10_gap_without_spin_orbit_coupling_eV": 4.95, "spin_orbit_coupling_included": true, "bare_ionisation_energy_eV": 7.22, "bare_electron_affinity_eV": 1.18}, "fit": "1 cell of HfO₂(110) on 1 of LiB₃O₅(100), with [001] along [001], in 37.9 Å² and 150 atoms; the film is strained by +2.6% and +1.2% in the plane and −1.0% along its normal", "values": {"valence_offset_eV": 0.45, "conduction_offset_eV": -1.92, "work_of_separation_J_per_m2": 1.94, "shortest_distance_across_A": 1.45, "interface_dipole_eV": -1.2, "alignment": "straddling (type I), with the lower conduction edge in HfO₂ and the higher valence edge in HfO₂"}, "standard_errors": {}, "definitions": {"valence_offset_eV": "The film's valence edge less the substrate's.", "conduction_offset_eV": "The film's conduction edge less the substrate's.", "work_of_separation_J_per_m2": "The energy to part the interface into two relaxed slabs, with the film still strained.", "shortest_distance_across_A": "The shortest distance between an atom of the substrate and one of the film.", "interface_dipole_eV": "How far joining raises the film's levels against the substrate's, from where a common vacuum level puts them."}, "search": ["the learned potential PET-MAD, with D3's dispersion, relaxed 128 placings of 4 pairs of endings, and has a work of separation of 1.92 J/m² for this one", "LiB₃O₅ ends, before relaxing and in one cell of its face, in O, B at 0.4 Å, BO at 0.7 Å, LiO₂ at 1.2 Å (the cut goes through a plane of O₂, and leaves it partly filled, with O)", "HfO₂ ends, before relaxing and in one cell of its face, in HfO₃, Hf at 0.4 Å, O at 0.9 Å, O at 1.3 Å"], "other_endings": ["in the same DFT with HfO₂ ending in O, Hf₂O at 0.6 Å, O₂ at 0.9 Å, HfO₃ at 2.4 Å, which ranks 0.36 J/m² behind: valence offset +0.84 eV, conduction offset −1.53 eV, dipole −0.65 eV and work of separation 1.74 J/m², with a bare ionisation energy of 7.37 eV for HfO₂ and O–B nearest across (its joined cell's furthest atom, of O, moved 1.67 Å; less sure, for a rearranged joined cell and the start of a reaction or of mixing)", "in the same DFT with LiB₃O₅ ending in LiO, B at 1.1 Å, O₂ at 1.6 Å, BO at 2.3 Å (the cut goes through a plane of LiO₂, and leaves it partly filled, with LiO), which ranks 0.73 J/m² behind: valence offset +2.68 eV, conduction offset +0.30 eV, dipole +0.77 eV and work of separation 1.27 J/m², with a bare ionisation energy of 9.13 eV for LiB₃O₅ and O–Li nearest across (its joined cell's furthest atom, of Li, moved 0.91 Å)"], "bonding": "shortest distance across 1.45 Å (O–B, the film's atom first); contacts within 1.17 times their covalent radii and 0.7 Å of both atoms' shortest: O–B 5.3 per nm² at 1.45–1.46 Å, Hf–O 7.9 per nm² at 2.12–2.74 Å", "structure": {"cell_A": [[5.168, 0.0, 0.0], [0.0, 7.328, 0.0], [0.0, 0.0, 51.2]], "symbols": "O B B O O O Li O B B O Li O O O B B O O B B O O O Li O B B O Li O O O B B O O B B O O O Li O B B O Li O O O B B O O B B O O O Li O B B O Li O O O B B O O B B O O O Li O B B O Li O O O B B O O O O Hf Hf O O Hf Hf O O O O O O Hf Hf O O Hf Hf O O O O O O Hf Hf O O Hf Hf O O O O O O Hf Hf O O Hf Hf O O O O O O Hf Hf O O Hf Hf O O O", "substrate_atoms": 90, "positions_from_the_learned_potential_A": [[3.68, 0.76, 6.67], [2.97, 7.09, 7.24], [3.41, 2.06, 7.14], [4.26, 3.02, 7.36], [3.58, 5.86, 7.51], [1.71, 7.28, 7.76], [2.76, 4.11, 7.9], [2.06, 2.29, 7.57], [1.46, 1.24, 8.21], [4.42, 6.06, 8.59], [0.21, 5.12, 8.9], [5.06, 3.16, 9.03], [4.26, 7.16, 9.34], [0.8, 1.46, 9.36], [2.26, 4.6, 9.8], [1.23, 5.5, 9.77], [0.18, 0.37, 10.15], [1.19, 6.66, 10.48], [3.78, 2.99, 10.65], [2.86, 4.08, 11.03], [3.79, 1.84, 11.36], [4.81, 0.92, 11.38], [3.61, 5.17, 11.68], [1.8, 3.64, 11.94], [2.58, 6.84, 11.96], [2.73, 1.47, 12.18], [1.83, 2.45, 12.58], [4.41, 4.88, 12.74], [0.14, 5.86, 13.15], [5.16, 0.49, 13.37], [4.39, 3.69, 13.39], [1.03, 2.15, 13.65], [2.23, 6.41, 13.95], [1.22, 5.49, 13.96], [0.27, 3.25, 14.3], [1.22, 4.33, 14.66], [3.81, 0.67, 14.81], [2.86, 6.91, 15.17], [3.8, 1.83, 15.52], [4.82, 2.75, 15.52], [3.61, 5.82, 15.83], [1.8, 0.03, 16.09], [2.58, 4.15, 16.11], [2.73, 2.2, 16.33], [1.83, 1.21, 16.73], [4.41, 6.12, 16.89], [0.14, 5.13, 17.3], [5.16, 3.17, 17.52], [4.39, 7.3, 17.54], [1.03, 1.51, 17.8], [2.23, 4.58, 18.1], [1.22, 5.5, 18.11], [0.27, 0.42, 18.45], [1.22, 6.66, 18.81], [3.81, 2.99, 18.97], [2.86, 4.08, 19.32], [3.8, 1.83, 19.67], [4.82, 0.92, 19.68], [3.61, 5.17, 19.98], [1.8, 3.64, 20.24], [2.58, 6.84, 20.26], [2.73, 1.47, 20.48], [1.83, 2.45, 20.89], [4.41, 4.88, 21.04], [0.14, 5.86, 21.45], [5.16, 0.49, 21.67], [4.39, 3.69, 21.69], [1.03, 2.16, 21.95], [2.25, 6.36, 22.26], [1.21, 5.48, 22.27], [0.25, 3.24, 22.6], [1.19, 4.32, 22.99], [3.79, 0.65, 23.14], [2.86, 6.87, 23.49], [3.76, 1.81, 23.83], [4.76, 2.75, 23.8], [3.63, 5.81, 24.16], [1.76, 7.32, 24.35], [2.67, 4.18, 24.49], [2.7, 2.15, 24.66], [1.75, 1.17, 24.99], [4.35, 6.04, 25.3], [0.05, 5.09, 25.75], [0.41, 3.29, 25.46], [4.22, 7.21, 26.0], [0.85, 1.52, 25.96], [2.25, 4.48, 26.37], [1.1, 5.28, 26.75], [0.17, 0.47, 26.74], [1.28, 6.79, 27.02], [4.04, 0.46, 44.53], [1.73, 4.89, 44.51], [1.32, 0.37, 44.33], [0.06, 2.06, 44.07], [0.17, 6.02, 44.05], [4.38, 3.98, 44.02], [1.9, 2.48, 43.22], [2.68, 0.49, 42.81], [2.66, 4.33, 42.8], [3.94, 6.12, 42.47], [4.45, 1.68, 42.34], [1.35, 6.05, 42.34], [3.97, 3.98, 41.0], [1.93, 1.06, 40.96], [1.37, 3.86, 40.83], [0.07, 5.68, 40.67], [0.12, 2.19, 40.53], [4.52, 0.19, 40.12], [1.94, 6.01, 39.63], [2.68, 4.04, 39.16], [2.67, 0.49, 39.04], [3.96, 2.34, 38.91], [4.51, 5.13, 38.81], [1.38, 2.21, 38.77], [3.97, 0.17, 37.39], [1.92, 4.57, 37.36], [1.37, 0.04, 37.26], [0.09, 1.88, 37.12], [0.09, 5.67, 37.0], [4.52, 3.7, 36.53], [1.94, 2.19, 36.05], [2.68, 0.23, 35.58], [2.67, 4.01, 35.46], [3.96, 5.86, 35.33], [4.51, 1.32, 35.23], [1.38, 5.72, 35.19], [3.97, 3.69, 33.81], [1.92, 0.76, 33.78], [1.37, 3.55, 33.68], [0.09, 5.39, 33.54], [0.09, 1.85, 33.42], [4.5, 7.2, 32.97], [1.86, 5.71, 32.41], [2.68, 3.71, 32.0], [2.7, 0.17, 31.88], [3.97, 2.07, 31.82], [4.38, 4.9, 31.63], [1.4, 1.83, 31.57], [4.0, 0.09, 30.2], [1.72, 4.13, 30.23], [1.42, 7.01, 29.94], [0.17, 1.66, 29.9], [0.03, 5.4, 29.85], [4.31, 3.3, 29.44], [1.91, 1.9, 28.63], [2.83, 0.08, 28.36], [2.6, 3.8, 28.35], [3.59, 5.58, 28.54], [4.68, 0.99, 27.94], [0.79, 4.74, 28.05]], "relaxed_positions_A": [[3.68, 0.76, 6.67], [2.97, 7.09, 7.24], [3.41, 2.06, 7.14], [4.26, 3.02, 7.36], [3.58, 5.86, 7.51], [1.71, 7.28, 7.76], [2.76, 4.11, 7.9], [2.06, 2.29, 7.57], [1.46, 1.24, 8.21], [4.42, 6.06, 8.59], [0.21, 5.12, 8.9], [5.06, 3.16, 9.03], [4.26, 7.16, 9.34], [0.8, 1.46, 9.36], [2.26, 4.6, 9.8], [1.23, 5.5, 9.77], [0.18, 0.37, 10.15], [1.19, 6.66, 10.48], [3.78, 2.99, 10.65], [2.86, 4.08, 11.03], [3.79, 1.84, 11.36], [4.81, 0.92, 11.38], [3.61, 5.17, 11.68], [1.8, 3.64, 11.94], [2.58, 6.84, 11.96], [2.73, 1.47, 12.18], [1.83, 2.45, 12.58], [4.41, 4.88, 12.74], [0.14, 5.86, 13.15], [5.16, 0.49, 13.37], [4.39, 3.69, 13.39], [1.03, 2.15, 13.65], [2.23, 6.41, 13.95], [1.22, 5.49, 13.96], [0.27, 3.25, 14.3], [1.22, 4.33, 14.66], [3.81, 0.67, 14.81], [2.86, 6.91, 15.17], [3.8, 1.83, 15.52], [4.82, 2.75, 15.52], [3.61, 5.82, 15.83], [1.8, 0.03, 16.09], [2.58, 4.15, 16.11], [2.73, 2.2, 16.33], [1.83, 1.21, 16.73], [4.41, 6.12, 16.89], [0.14, 5.13, 17.3], [5.16, 3.17, 17.52], [4.39, 7.3, 17.54], [1.03, 1.51, 17.8], [2.23, 4.58, 18.1], [1.22, 5.5, 18.11], [0.27, 0.42, 18.45], [1.22, 6.66, 18.81], [3.81, 2.99, 18.97], [2.86, 4.08, 19.32], [3.8, 1.83, 19.67], [4.82, 0.92, 19.68], [3.61, 5.17, 19.98], [1.8, 3.64, 20.24], [2.58, 6.84, 20.26], [2.73, 1.47, 20.48], [1.83, 2.45, 20.89], [4.41, 4.88, 21.04], [0.14, 5.86, 21.45], [5.16, 0.49, 21.67], [4.39, 3.69, 21.69], [1.03, 2.16, 21.95], [2.25, 6.37, 22.26], [1.21, 5.48, 22.27], [0.26, 3.25, 22.6], [1.2, 4.33, 22.99], [3.8, 0.66, 23.14], [2.86, 6.88, 23.49], [3.77, 1.81, 23.84], [4.77, 2.75, 23.8], [3.63, 5.81, 24.16], [1.76, 7.33, 24.35], [2.66, 4.19, 24.49], [2.71, 2.15, 24.68], [1.76, 1.17, 24.99], [4.34, 6.04, 25.31], [0.03, 5.08, 25.76], [0.41, 3.29, 25.48], [4.21, 7.21, 26.01], [0.86, 1.51, 25.97], [2.25, 4.48, 26.38], [1.09, 5.28, 26.76], [0.16, 0.46, 26.75], [1.27, 6.78, 27.03], [4.04, 0.46, 44.53], [1.73, 4.89, 44.51], [1.32, 0.37, 44.33], [0.06, 2.05, 44.07], [0.17, 6.01, 44.04], [4.38, 3.97, 44.02], [1.9, 2.47, 43.22], [2.68, 0.48, 42.81], [2.66, 4.32, 42.8], [3.94, 6.11, 42.47], [4.45, 1.68, 42.34], [1.34, 6.05, 42.33], [3.97, 3.97, 41.0], [1.92, 1.05, 40.96], [1.37, 3.86, 40.83], [0.07, 5.67, 40.67], [0.12, 2.18, 40.53], [4.52, 0.18, 40.12], [1.94, 6.0, 39.63], [2.68, 4.03, 39.16], [2.67, 0.49, 39.04], [3.96, 2.33, 38.91], [4.51, 5.13, 38.8], [1.38, 2.2, 38.77], [3.97, 0.16, 37.39], [1.92, 4.57, 37.36], [1.37, 0.03, 37.26], [0.09, 1.87, 37.12], [0.09, 5.66, 37.0], [4.52, 3.69, 36.53], [1.94, 2.19, 36.05], [2.68, 0.22, 35.58], [2.67, 4.0, 35.46], [3.96, 5.85, 35.33], [4.51, 1.31, 35.22], [1.38, 5.72, 35.19], [3.97, 3.68, 33.81], [1.92, 0.76, 33.78], [1.37, 3.55, 33.68], [0.09, 5.39, 33.54], [0.09, 1.85, 33.42], [4.51, 7.2, 32.96], [1.87, 5.7, 32.42], [2.68, 3.7, 31.99], [2.7, 0.16, 31.87], [3.98, 2.06, 31.82], [4.38, 4.9, 31.63], [1.41, 1.83, 31.58], [4.01, 0.09, 30.2], [1.72, 4.13, 30.24], [1.43, 7.01, 29.96], [0.17, 1.67, 29.91], [0.03, 5.41, 29.86], [4.3, 3.3, 29.45], [1.92, 1.89, 28.65], [2.83, 0.08, 28.36], [2.59, 3.8, 28.36], [3.58, 5.58, 28.55], [4.68, 0.99, 27.94], [0.77, 4.73, 28.06]], "largest_force_eV_per_A": 0.055}, "notes_on_the_results": {"warnings": ["LiB₃O₅'s bare levels, and so the dipole, are those of its partly filled plane, and may be far from a real surface's. So may the line-up, where the crystals hardly bond."]}, "run_times": ["structure search with the learned potential PET-MAD and D3 (150 atoms): 908 s on 16 vCPUs (AMD EPYC).", "r²SCAN+rVV10 potentials and edges of a bulk crystal in our DFT code, 2 runs (12 to 36 atoms): 8 to 10 s each on 16 vCPUs (AMD EPYC, Intel Xeon).", "HSE06 band edges of a bulk crystal in our DFT code (36 atoms): 11 s on 60 vCPUs (AMD EPYC).", "HSE06 band edges of a bulk crystal in our DFT code (12 atoms): 11 s on 16 vCPUs (AMD EPYC).", "r²SCAN+rVV10 relaxation of a slab in our DFT code, 7 runs (60 to 150 atoms): 44 to 656 s each on 16 vCPUs (AMD EPYC, Intel Xeon).", "r²SCAN+rVV10 single point of a slab in our DFT code, 7 runs (60 to 150 atoms): 50 to 271 s each on 16 vCPUs (Intel Xeon)."]}